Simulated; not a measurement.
{"material": "Fm-3m NdTe(100) on F-43m CdSe(110)", "family": "metals on semiconductors and insulators", "design": {"substrate": "CdSe F-43m", "film": "NdTe", "fit": 1}, "method": "One abrupt interface between two stoichiometric slabs in vacuum, at 0 K, with the film strained to the substrate. Indices are on the axes of each space group's standard setting. Each crystal was relaxed beforehand in r²SCAN+rVV10 in VASP. The learned potential PET-MAD ranked its faces and endings, and with D3 chose the arrangement, and but for magnetic metals and some other magnets set the film's thinning and inner displacements and each slab's far face, which DFT holds as they are. r²SCAN+rVV10 in our DFT code (PAW, 480 eV, dipole correction) relaxed up to 6 Å on each side of the interface, and the same atoms of each slab alone, for up to three pairs of endings. The values are those of the pair with the highest work of separation less the cost of its two cuts, which is the potential's less what the bare slabs gain in DFT. Band edges are those of the unstrained bulk crystals in HSE06, plus any spin–orbit shift from r²SCAN in VASP, lined up by the atoms' potentials in each slab's middle, and followed to the interface along any field there.", "check_against_measurements": {"summary": "The barriers were compared with published measurements on 249 pairs, whatever face was measured and with a pair's two barriers related by its measured gap, and were 0.45 eV off for electrons and 0.53 for holes (root mean square), with the largest misses on wide gaps. Their differences between two substrates under one metal beat predicting none, though for electrons only narrowly without the gaps of over 5 eV, but those between two metals on one substrate didn't: they were 0.44 eV off against 0.38, though 70% of those measured at 0.2 eV or more had the right sign. The works were compared with those of 62 pairs, mostly from liquid drops on ceramics or glass and then raised by 28% (the median by which the solid metals' calculated surface energies exceed their liquids' measured surface tensions), and were 0.76 J/m² too high on average, most of all on nitrides, SiC and diamond, and their differences were worse than predicting none (1.04 against 0.54 J/m²). The dipole is unchecked. Where two metals' barriers were calculated to differ by 0.65 eV or more, the measured difference was typically a third of that, so a ranking of metals is the calculation's, and may not hold in real contacts. The 25 electron barriers that were calculated at 0.6 eV or less, with 1.5 eV or more for holes, were 0.5 eV too low on average. About a fifth of the library was added after this comparison: most of its magnets, ordered alloys and semimetals, every crystal of over 24 atoms, and those with Pr, Nd or a noble gas. Eleven electron barriers with those metals, seven of them Cr's, were then 0.77 eV off, or 0.43 without Cr on BN, which was 2.2 eV too low. Three more were stopped unfinished.", "properties": {"electron barrier": {"bar": "missed, with an error in a change of substrate of 0.63 eV, against a bar of 0.40 and 1.31 for predicting no change", "least_change_taken_as_resolved": "0.65 eV"}, "hole barrier": {"bar": "missed, with an error in a change of substrate of 0.80 eV, against a bar of 0.40 and 1.71 for predicting no change", "least_change_taken_as_resolved": "0.8 eV"}}, "failed": {"a barrier's change between two metals on one substrate": "an error of 0.44 eV, against a bar of 0.40 and 0.38 for predicting no change", "work of separation": "an error in a change of 1.04 J/m², against a bar of 0.45 and 0.54 for predicting no change"}}, "known_limit": "Against measurements of liquid metals on crystals with a gap, this method's works of separation did worse than predicting no change. They are those of ideal, clean faces, and can be many times the measured ones, above all on diamond, SiC and nitrides. Our DFT code often warns that a k-mesh, which is shifted off Γ, lacks the crystal's symmetry. For 107 bulk crystals with that warning, the HSE06 gaps were within 0.1 eV of VASP's. Its effect on the slabs is untested.", "warnings": ["The 4f electrons of Nd are held in the core, as for a trivalent atom, by pslibrary's PAW files with an added f projector that was set by agreement with VASP.", "Nothing tests how far the two crystals would react in time, or whether this interface could be grown. Other faces, endings or oxygen contents can give very different values."], "caution": "Some of these results are doubtful; see the notes after them.", "substrate": {"formula": "CdSe", "space_group": "F-43m", "lattice_lengths_A": [6.111, 6.111, 6.111], "face": "(110)", "cells_in_the_ending": 1, "outer_planes_before_relaxing": "CdSe, CdSe at 2.2 Å", "on_the_relaxed_bare_face": "each element's outermost atom lies at a depth of 0.0 Å for Se and 0.7 Å for Cd", "hse06_gap_eV": 1.39, "r2scan_rvv10_gap_without_spin_orbit_coupling_eV": 1.01, "spin_orbit_coupling_included": true, "bare_ionisation_energy_eV": 6.18, "bare_electron_affinity_eV": 4.79}, "film": {"formula": "NdTe", "space_group": "Fm-3m", "lattice_lengths_A": [6.339, 6.339, 6.339], "face": "(100)", "cells_in_the_ending": 1, "outer_planes_before_relaxing": "NdTe, NdTe at 3.2 Å", "on_the_relaxed_bare_face": "each element's outermost atom lies at a depth of 0.0 Å for Te and 0.6 Å for Nd", "note": "The lattice lengths are the unstrained crystal's, and the bare levels the strained film's.", "bare_work_function_eV": 3.19}, "fit": "4 cells of NdTe(100) on 3 of CdSe(110), with [001] along [001], in 79.2 Å² and 98 atoms; the film is strained by +2.2% and −3.6% in the plane and +0.4% along its normal", "values": {"electron_barrier_eV": -0.41, "hole_barrier_eV": 1.8, "work_of_separation_J_per_m2": 0.73, "shortest_distance_across_A": 2.94, "interface_dipole_eV": -1.19}, "standard_errors": {"electron_barrier_eV": 0.41, "hole_barrier_eV": 0.41, "interface_dipole_eV": 0.41}, "definitions": {"electron_barrier_eV": "The substrate's conduction edge less the Fermi level.", "hole_barrier_eV": "The Fermi level less the substrate's valence edge.", "work_of_separation_J_per_m2": "The energy to part the interface into two relaxed slabs, with the film still strained.", "shortest_distance_across_A": "The shortest distance between an atom of the substrate and one of the film.", "interface_dipole_eV": "How far joining raises the film's levels against the substrate's, from where a common vacuum level puts them.", "standard_errors": "Rough allowances for tied endings, a field in a slab, charge in r²SCAN's bands or a semimetal's gap on the k-mesh. They aren't statistical, and leave out the method's own error."}, "search": ["the learned potential PET-MAD, with D3's dispersion, relaxed 32 placings, and has a work of separation of 0.82 J/m² for this one", "CdSe ends, before relaxing and in one cell of its face, in CdSe, CdSe at 2.2 Å", "NdTe ends, before relaxing and in one cell of its face, in NdTe, NdTe at 3.2 Å", "the potential has no spin, and was given La in place of Nd"], "other_endings": [], "bonding": "shortest distance across 2.94 Å (Nd–Se, the film's atom first); contacts within 1.17 times their covalent radii and 0.7 Å of both atoms' shortest: Nd–Se 7.6 per nm² at 2.94–3.28 Å, Nd–Cd 5.0 per nm² at 3.16–3.37 Å", "structure": {"cell_A": [[0.0, 6.111, 0.0], [-12.963, 0.0, 0.0], [0.0, 0.0, 50.4]], "symbols": "Cd Se Cd Se Cd Se Cd Se Cd Se Cd Se Cd Se Cd Se Cd Se Cd Se Cd Se Cd Se Cd Se Cd Se Cd Se Cd Se Cd Se Cd Se Cd Se Cd Se Cd Se Cd Se Cd Se Cd Se Cd Se Cd Se Cd Se Cd Se Cd Se Cd Se Cd Se Cd Se Cd Se Nd Te Nd Te Nd Te Nd Te Nd Te Nd Te Nd Te Nd Te Nd Te Nd Te Nd Te Nd Te Nd Te Nd Te Nd Te Nd Te", "substrate_atoms": 66, "positions_from_the_learned_potential_A": [[-8.64, 0.48, 8.41], [-6.48, 1.69, 7.67], [-6.48, 3.07, 9.9], [-8.64, 4.6, 10.07], [-8.64, 0.04, 12.23], [-6.48, 1.57, 12.14], [-6.48, 3.06, 14.33], [-8.64, 4.58, 14.33], [-8.64, 0.0, 16.49], [-6.48, 1.53, 16.49], [-6.48, 3.06, 18.65], [-8.64, 4.58, 18.65], [-8.64, 0.0, 20.81], [-6.48, 1.53, 20.81], [-6.48, 3.06, 22.97], [-8.64, 4.58, 22.97], [-8.69, 0.02, 25.08], [-6.52, 1.53, 25.12], [-6.41, 3.01, 27.24], [-8.54, 4.65, 27.25], [-8.35, 5.63, 29.77], [-6.22, 2.14, 29.77], [-4.32, 0.48, 8.41], [-2.15, 1.69, 7.67], [-2.16, 3.07, 9.9], [-4.32, 4.6, 10.07], [-4.32, 0.04, 12.23], [-2.16, 1.57, 12.14], [-2.16, 3.06, 14.33], [-4.32, 4.58, 14.33], [-4.32, 0.0, 16.49], [-2.16, 1.53, 16.49], [-2.16, 3.06, 18.65], [-4.32, 4.58, 18.65], [-4.32, 0.0, 20.81], [-2.16, 1.53, 20.81], [-2.16, 3.06, 22.97], [-4.32, 4.58, 22.97], [-4.32, 0.11, 25.0], [-2.11, 1.53, 25.15], [-2.33, 3.18, 27.16], [-4.37, 4.74, 27.17], [-5.25, 4.91, 29.67], [-2.23, 1.94, 29.54], [-12.96, 0.48, 8.41], [-10.8, 1.69, 7.67], [-10.8, 3.07, 9.9], [-12.96, 4.6, 10.07], [-12.96, 0.04, 12.23], [-10.8, 1.57, 12.14], [-10.8, 3.06, 14.33], [0.0, 4.58, 14.33], [0.0, 0.0, 16.49], [-10.8, 1.53, 16.49], [-10.8, 3.06, 18.65], [0.0, 4.58, 18.65], [0.0, 0.0, 20.81], [-10.8, 1.53, 20.81], [-10.8, 3.06, 22.97], [0.0, 4.58, 22.97], [-12.92, 6.07, 25.12], [-10.83, 1.58, 25.22], [-10.64, 3.14, 27.35], [-0.01, 4.55, 27.37], [-0.16, 0.51, 28.84], [-11.12, 1.92, 29.72], [-10.17, 3.67, 42.23], [-10.17, 0.61, 42.73], [-10.17, 0.6, 39.34], [-10.17, 3.66, 39.13], [-10.19, 3.66, 36.02], [-10.19, 0.6, 35.87], [-10.15, 0.6, 32.29], [-10.23, 3.66, 32.83], [-3.69, 3.67, 42.23], [-3.69, 0.61, 42.73], [-3.69, 0.6, 39.34], [-3.69, 3.66, 39.13], [-3.68, 3.66, 35.96], [-3.69, 0.61, 35.93], [-3.91, 0.78, 31.76], [-3.56, 3.79, 32.74], [-0.45, 0.61, 42.23], [-0.45, 3.67, 42.73], [-0.45, 3.66, 39.34], [-0.45, 0.6, 39.13], [-0.48, 0.57, 35.95], [-0.45, 3.63, 35.96], [-0.36, 3.31, 31.47], [-0.5, 0.33, 32.65], [-6.93, 0.61, 42.23], [-6.93, 3.67, 42.73], [-6.93, 3.66, 39.34], [-6.93, 0.6, 39.13], [-6.94, 0.61, 36.06], [-6.92, 3.67, 35.9], [-6.93, 3.73, 32.15], [-6.94, 0.66, 32.97]], "relaxed_positions_A": [[-8.64, 0.48, 8.41], [-6.48, 1.69, 7.67], [-6.48, 3.07, 9.9], [-8.64, 4.6, 10.07], [-8.64, 0.04, 12.23], [-6.48, 1.57, 12.14], [-6.48, 3.06, 14.33], [-8.64, 4.58, 14.33], [-8.64, 0.0, 16.49], [-6.48, 1.53, 16.49], [-6.48, 3.06, 18.65], [-8.64, 4.58, 18.65], [-8.64, 0.0, 20.81], [-6.48, 1.53, 20.81], [-6.48, 3.06, 22.97], [-8.64, 4.58, 22.97], [-8.7, 0.01, 25.11], [-6.52, 1.52, 25.12], [-6.41, 3.03, 27.24], [-8.55, 4.64, 27.28], [-8.36, 5.73, 29.78], [-6.27, 2.12, 29.76], [-4.32, 0.48, 8.41], [-2.15, 1.69, 7.67], [-2.16, 3.07, 9.9], [-4.32, 4.6, 10.07], [-4.32, 0.04, 12.23], [-2.16, 1.57, 12.14], [-2.16, 3.06, 14.33], [-4.32, 4.58, 14.33], [-4.32, 0.0, 16.49], [-2.16, 1.53, 16.49], [-2.16, 3.06, 18.65], [-4.32, 4.58, 18.65], [-4.32, 0.0, 20.81], [-2.16, 1.53, 20.81], [-2.16, 3.06, 22.97], [-4.32, 4.58, 22.97], [-4.32, 0.1, 25.04], [-2.12, 1.55, 25.16], [-2.29, 3.14, 27.26], [-4.33, 4.72, 27.2], [-5.35, 4.93, 29.66], [-2.18, 1.9, 29.62], [-12.96, 0.48, 8.41], [-10.8, 1.69, 7.67], [-10.8, 3.07, 9.9], [-12.96, 4.6, 10.07], [-12.96, 0.04, 12.23], [-10.8, 1.57, 12.14], [-10.8, 3.06, 14.33], [0.0, 4.58, 14.33], [0.0, 0.0, 16.49], [-10.8, 1.53, 16.49], [-10.8, 3.06, 18.65], [0.0, 4.58, 18.65], [0.0, 0.0, 20.81], [-10.8, 1.53, 20.81], [-10.8, 3.06, 22.97], [0.0, 4.58, 22.97], [-12.93, 6.1, 25.13], [-10.82, 1.59, 25.22], [-10.67, 3.12, 27.4], [-0.0, 4.57, 27.34], [-0.12, 0.4, 29.0], [-11.14, 1.94, 29.77], [-10.17, 3.64, 42.09], [-10.17, 0.58, 42.59], [-10.17, 0.58, 39.21], [-10.17, 3.63, 39.0], [-10.18, 3.63, 35.94], [-10.18, 0.58, 35.8], [-10.16, 0.57, 32.28], [-10.19, 3.63, 32.81], [-3.69, 3.64, 42.09], [-3.69, 0.58, 42.59], [-3.68, 0.58, 39.21], [-3.68, 3.63, 39.0], [-3.66, 3.65, 35.9], [-3.69, 0.6, 35.82], [-4.0, 0.8, 31.71], [-3.64, 3.81, 32.71], [-0.45, 0.58, 42.09], [-0.45, 3.64, 42.59], [-0.44, 3.63, 39.21], [-0.44, 0.58, 39.0], [-0.47, 0.53, 35.9], [-0.44, 3.59, 35.81], [-0.31, 3.2, 31.61], [-0.5, 0.25, 32.65], [-6.93, 0.58, 42.09], [-6.93, 3.64, 42.59], [-6.92, 3.63, 39.21], [-6.92, 0.58, 39.0], [-6.91, 0.59, 35.99], [-6.93, 3.65, 35.82], [-6.95, 3.74, 32.11], [-6.96, 0.67, 32.94]], "largest_force_eV_per_A": 0.066}, "notes_on_the_results": {"warnings": ["The Fermi level has reached r²SCAN's own conduction band, whose carriers hold it back, so the barriers are less sure. The edges are read just behind the relaxed atoms.", "A negative barrier's size isn't reliable, since the edges were corrected after the charge had settled, and the k-mesh misses the band's extremum. It means that there is little or no barrier, and that the other is about the gap.", "The joined cell has rearranged, moving an atom of Cd in CdSe by 1.6 Å, and another search could end elsewhere."]}, "run_times": ["structure search with the learned potential PET-MAD and D3 (98 atoms): 151 s on 16 vCPUs (AMD EPYC).", "r²SCAN+rVV10 potentials and edges of a bulk crystal in our DFT code (2 atoms): 6 s on 16 vCPUs (Intel Xeon).", "HSE06 band edges of a bulk crystal in our DFT code (2 atoms): 11 s on 16 vCPUs (Intel Xeon).", "r²SCAN+rVV10 relaxation of a slab in our DFT code, 3 runs (32 to 98 atoms): 60 to 700 s each on 16 vCPUs (AMD EPYC).", "r²SCAN+rVV10 single point of a slab in our DFT code, 3 runs (32 to 98 atoms): 38 to 385 s each on 16 vCPUs (AMD EPYC)."]}